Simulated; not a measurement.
{"series": "Diffusion of N as an interstitial along interfaces of NiSi2 (fluorite)", "what_changes": "the liner or cap", "about": "These values are gathered from the members' own records, and the series may have further members that aren't given here. A pair of members is compared in the methods that have both. The methods disagree on it if two put it in opposite orders, each by more than any stated margin, and it's otherwise too close to tell if one is within that margin. Signs are counted likewise. A percentage is null where the mean size is within the margin. Agreement between methods doesn't show that they're right.", "quantities": [{"quantity": "migration barrier in the easiest direction, in eV", "methods_and_checks": ["r²SCAN forms and saddles in the DFT code, from a learned potential's search, with the other methods as single points on those structures, scaled to their own lattices. They're at 0 K, with one defect in a small periodic cell. Each migration barrier counts from the lowest state in its own cell, so an interface that binds the mover can have a higher one than the crystal and still carry more. A migration barrier leaves out the cost of forming the defect. Antisites weren't sought beside a guest, while one of the host's own defects stands for any small group that was found with that atom less or more. Guests weren't tried inside the liner or cap. This sort missed its lab check, of activation energies along wires' interfaces. Differences between liners or caps were off by 0.39 eV, or 128% of their measured size. Real liners and caps are often amorphous, and ours are crystals. "], "members": [{"member": "coincidence interface of Si-terminated NiSi2(111) with N-terminated TiN(111)", "note": "The clean interface already has Si on a site of the crystal's Ni (1.7 Å from the plane) and Ni on a site of the crystal's Si (4.1 Å from the plane). Sites here are named by their atoms in the clean cell. So a guest or vacancy in such an atom's place is really on the other sublattice, and its binding includes that antisite's removal, while the other element in its place restores the crystal's order.", "r²SCAN": 1.68, "PBEsol": 1.54, "RPBE": 1.6}, {"member": "coincidence interface of Si-terminated NiSi2(111) with Si-terminated 3C-SiC(111)", "r²SCAN": 1.85, "PBEsol": 1.72, "RPBE": 1.7}, {"member": "coincidence interface of Si-terminated NiSi2(111) with Ta-terminated WC-type TaN(0001)", "r²SCAN": 1.92, "PBEsol": 1.68, "RPBE": 1.71}, {"member": "coincidence interface of Si-terminated NiSi2(111) with Ti-terminated TiN(111)", "r²SCAN": 1.42, "PBEsol": 1.45, "RPBE": 1.29}], "agreement": {"margin": 0.05, "all methods": {"on_each_member's_sign": {"agree": 4, "disagree": 0}, "on_each_pair's_order": {"agree": 5, "disagree": 0, "too_close_to_tell": 1}}, "PBEsol against r²SCAN": {"on_each_member's_sign": {"agree": 4, "disagree": 0}, "on_each_pair's_order": {"agree": 5, "disagree": 0, "too_close_to_tell": 1}, "mean_difference": -0.12, "mean_absolute_difference_as_percent_of_the_mean_size": 7.9, "mean_absolute_difference_in_changes_between_members_as_percent_of_their_mean_size": 49.1}, "RPBE against r²SCAN": {"on_each_member's_sign": {"agree": 4, "disagree": 0}, "on_each_pair's_order": {"agree": 5, "disagree": 0, "too_close_to_tell": 1}, "mean_difference": -0.142, "mean_absolute_difference_as_percent_of_the_mean_size": 8.3, "mean_absolute_difference_in_changes_between_members_as_percent_of_their_mean_size": 24.6}}}, {"quantity": "segregation energy of the lowest state, in eV (negative where it's bound)", "methods_and_checks": ["r²SCAN forms and saddles in the DFT code, from a learned potential's search, with the other methods as single points on those structures, scaled to their own lattices. They're at 0 K, with one defect in a small periodic cell. Each migration barrier counts from the lowest state in its own cell, so an interface that binds the mover can have a higher one than the crystal and still carry more. A migration barrier leaves out the cost of forming the defect. Antisites weren't sought beside a guest, while one of the host's own defects stands for any small group that was found with that atom less or more. Guests weren't tried inside the liner or cap. This sort missed its lab check, of activation energies along wires' interfaces. Differences between liners or caps were off by 0.39 eV, or 128% of their measured size. Real liners and caps are often amorphous, and ours are crystals. "], "members": [{"member": "coincidence interface of Si-terminated NiSi2(111) with N-terminated TiN(111)", "note": "The clean interface already has Si on a site of the crystal's Ni (1.7 Å from the plane) and Ni on a site of the crystal's Si (4.1 Å from the plane). Sites here are named by their atoms in the clean cell. So a guest or vacancy in such an atom's place is really on the other sublattice, and its binding includes that antisite's removal, while the other element in its place restores the crystal's order.", "r²SCAN": -1.91, "PBEsol": -1.92, "RPBE": -1.86}, {"member": "coincidence interface of Si-terminated NiSi2(111) with Si-terminated 3C-SiC(111)", "r²SCAN": -1.96, "PBEsol": -1.73, "RPBE": -1.83}, {"member": "coincidence interface of Si-terminated NiSi2(111) with Ta-terminated WC-type TaN(0001)", "r²SCAN": -2.32, "PBEsol": -2.31, "RPBE": -2.14}, {"member": "coincidence interface of Si-terminated NiSi2(111) with Ti-terminated TiN(111)", "r²SCAN": -2.28, "PBEsol": -2.21, "RPBE": -2.07}], "agreement": {"margin": 0.05, "all methods": {"on_each_member's_sign": {"agree": 4, "disagree": 0}, "on_each_pair's_order": {"agree": 4, "disagree": 0, "too_close_to_tell": 2}}, "PBEsol against r²SCAN": {"on_each_member's_sign": {"agree": 4, "disagree": 0}, "on_each_pair's_order": {"agree": 4, "disagree": 0, "too_close_to_tell": 2}, "mean_difference": 0.075, "mean_absolute_difference_as_percent_of_the_mean_size": 3.8, "mean_absolute_difference_in_changes_between_members_as_percent_of_their_mean_size": 50.3}, "RPBE against r²SCAN": {"on_each_member's_sign": {"agree": 4, "disagree": 0}, "on_each_pair's_order": {"agree": 4, "disagree": 0, "too_close_to_tell": 2}, "mean_difference": 0.142, "mean_absolute_difference_as_percent_of_the_mean_size": 6.7, "mean_absolute_difference_in_changes_between_members_as_percent_of_their_mean_size": 34.2}}}, {"quantity": "migration barrier in the easiest direction less the perfect crystal's, in eV", "methods_and_checks": ["r²SCAN forms and saddles in the DFT code, from a learned potential's search, with the other methods as single points on those structures, scaled to their own lattices. They're at 0 K, with one defect in a small periodic cell. Each migration barrier counts from the lowest state in its own cell, so an interface that binds the mover can have a higher one than the crystal and still carry more. A migration barrier leaves out the cost of forming the defect. Antisites weren't sought beside a guest, while one of the host's own defects stands for any small group that was found with that atom less or more. Guests weren't tried inside the liner or cap. This sort missed its lab check, of activation energies along wires' interfaces. Differences between liners or caps were off by 0.39 eV, or 128% of their measured size. Real liners and caps are often amorphous, and ours are crystals. "], "members": [{"member": "coincidence interface of Si-terminated NiSi2(111) with N-terminated TiN(111)", "note": "The clean interface already has Si on a site of the crystal's Ni (1.7 Å from the plane) and Ni on a site of the crystal's Si (4.1 Å from the plane). Sites here are named by their atoms in the clean cell. So a guest or vacancy in such an atom's place is really on the other sublattice, and its binding includes that antisite's removal, while the other element in its place restores the crystal's order.", "r²SCAN": 1.26, "PBEsol": 1.19, "RPBE": 1.28}, {"member": "coincidence interface of Si-terminated NiSi2(111) with Si-terminated 3C-SiC(111)", "r²SCAN": 1.44, "PBEsol": 1.36, "RPBE": 1.37}, {"member": "coincidence interface of Si-terminated NiSi2(111) with Ta-terminated WC-type TaN(0001)", "r²SCAN": 1.5, "PBEsol": 1.33, "RPBE": 1.39}, {"member": "coincidence interface of Si-terminated NiSi2(111) with Ti-terminated TiN(111)", "r²SCAN": 1.0, "PBEsol": 1.1, "RPBE": 0.96}], "agreement": {"margin": 0.05, "all methods": {"on_each_member's_sign": {"agree": 4, "disagree": 0}, "on_each_pair's_order": {"agree": 5, "disagree": 0, "too_close_to_tell": 1}}, "PBEsol against r²SCAN": {"on_each_member's_sign": {"agree": 4, "disagree": 0}, "on_each_pair's_order": {"agree": 5, "disagree": 0, "too_close_to_tell": 1}, "mean_difference": -0.055, "mean_absolute_difference_as_percent_of_the_mean_size": 8.1, "mean_absolute_difference_in_changes_between_members_as_percent_of_their_mean_size": 48.8}, "RPBE against r²SCAN": {"on_each_member's_sign": {"agree": 4, "disagree": 0}, "on_each_pair's_order": {"agree": 5, "disagree": 0, "too_close_to_tell": 1}, "mean_difference": -0.05, "mean_absolute_difference_as_percent_of_the_mean_size": 4.6, "mean_absolute_difference_in_changes_between_members_as_percent_of_their_mean_size": 25.0}}}, {"quantity": "activation energy of that mover's dilute flux in the easiest direction less the perfect crystal's, in eV (with the segregation energy counted)", "methods_and_checks": ["r²SCAN forms and saddles in the DFT code, from a learned potential's search, with the other methods as single points on those structures, scaled to their own lattices. They're at 0 K, with one defect in a small periodic cell. Each migration barrier counts from the lowest state in its own cell, so an interface that binds the mover can have a higher one than the crystal and still carry more. A migration barrier leaves out the cost of forming the defect. Antisites weren't sought beside a guest, while one of the host's own defects stands for any small group that was found with that atom less or more. Guests weren't tried inside the liner or cap. This sort missed its lab check, of activation energies along wires' interfaces. Differences between liners or caps were off by 0.39 eV, or 128% of their measured size. Real liners and caps are often amorphous, and ours are crystals. "], "members": [{"member": "coincidence interface of Si-terminated NiSi2(111) with N-terminated TiN(111)", "note": "The clean interface already has Si on a site of the crystal's Ni (1.7 Å from the plane) and Ni on a site of the crystal's Si (4.1 Å from the plane). Sites here are named by their atoms in the clean cell. So a guest or vacancy in such an atom's place is really on the other sublattice, and its binding includes that antisite's removal, while the other element in its place restores the crystal's order.", "r²SCAN": -0.64, "PBEsol": -0.73, "RPBE": -0.58}, {"member": "coincidence interface of Si-terminated NiSi2(111) with Si-terminated 3C-SiC(111)", "r²SCAN": -0.53, "PBEsol": -0.36, "RPBE": -0.46}, {"member": "coincidence interface of Si-terminated NiSi2(111) with Ta-terminated WC-type TaN(0001)", "r²SCAN": -0.81, "PBEsol": -0.99, "RPBE": -0.76}, {"member": "coincidence interface of Si-terminated NiSi2(111) with Ti-terminated TiN(111)", "r²SCAN": -1.28, "PBEsol": -1.11, "RPBE": -1.1}], "agreement": {"margin": 0.05, "all methods": {"on_each_member's_sign": {"agree": 4, "disagree": 0}, "on_each_pair's_order": {"agree": 6, "disagree": 0}}, "PBEsol against r²SCAN": {"on_each_member's_sign": {"agree": 4, "disagree": 0}, "on_each_pair's_order": {"agree": 6, "disagree": 0}, "mean_difference": 0.0175, "mean_absolute_difference_as_percent_of_the_mean_size": 18.7, "mean_absolute_difference_in_changes_between_members_as_percent_of_their_mean_size": 54.1}, "RPBE against r²SCAN": {"on_each_member's_sign": {"agree": 4, "disagree": 0}, "on_each_pair's_order": {"agree": 6, "disagree": 0}, "mean_difference": 0.09, "mean_absolute_difference_as_percent_of_the_mean_size": 11.0, "mean_absolute_difference_in_changes_between_members_as_percent_of_their_mean_size": 16.5}}}]}